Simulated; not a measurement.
{"material": "Pm-3m YAg(110) on I4/mmm Sr₂ZnN₂(001)", "family": "metals on semiconductors and insulators", "design": {"substrate": "Sr2ZnN2", "film": "YAg", "fit": 1}, "method": "One abrupt interface between two stoichiometric slabs in vacuum, at 0 K, with the film strained to the substrate. Indices are on the axes of each space group's standard setting. Each crystal was relaxed beforehand in r²SCAN+rVV10 in VASP. The learned potential PET-MAD ranked its faces and endings, and with D3 chose the arrangement, and but for magnetic metals and some other magnets set the film's thinning and inner displacements and each slab's far face, which DFT holds as they are. r²SCAN+rVV10 in our DFT code (PAW, 480 eV, dipole correction) relaxed up to 6 Å on each side of the interface, and the same atoms of each slab alone, for up to three pairs of endings. The values are those of the pair with the highest work of separation less the cost of its two cuts, which is the potential's less what the bare slabs gain in DFT. Band edges are those of the unstrained bulk crystals in HSE06, plus any spin–orbit shift from r²SCAN in VASP, lined up by the atoms' potentials in each slab's middle, and followed to the interface along any field there.", "check_against_measurements": {"summary": "The barriers were compared with published measurements on 249 pairs, whatever face was measured and with a pair's two barriers related by its measured gap, and were 0.45 eV off for electrons and 0.53 for holes (root mean square), with the largest misses on wide gaps. Their differences between two substrates under one metal beat predicting none, though for electrons only narrowly without the gaps of over 5 eV, but those between two metals on one substrate didn't: they were 0.44 eV off against 0.38, though 70% of those measured at 0.2 eV or more had the right sign. The works were compared with those of 62 pairs, mostly from liquid drops on ceramics or glass and then raised by 28% (the median by which the solid metals' calculated surface energies exceed their liquids' measured surface tensions), and were 0.76 J/m² too high on average, most of all on nitrides, SiC and diamond, and their differences were worse than predicting none (1.04 against 0.54 J/m²). The dipole is unchecked. Where two metals' barriers were calculated to differ by 0.65 eV or more, the measured difference was typically a third of that, so a ranking of metals is the calculation's, and may not hold in real contacts. The 25 electron barriers that were calculated at 0.6 eV or less, with 1.5 eV or more for holes, were 0.5 eV too low on average. About a fifth of the library was added after this comparison: most of its magnets, ordered alloys and semimetals, every crystal of over 24 atoms, and those with Pr, Nd or a noble gas. Eleven electron barriers with those metals, seven of them Cr's, were then 0.77 eV off, or 0.43 without Cr on BN, which was 2.2 eV too low. Three more were stopped unfinished.", "properties": {"electron barrier": {"bar": "missed, with an error in a change of substrate of 0.63 eV, against a bar of 0.40 and 1.31 for predicting no change", "least_change_taken_as_resolved": "0.65 eV"}, "hole barrier": {"bar": "missed, with an error in a change of substrate of 0.80 eV, against a bar of 0.40 and 1.71 for predicting no change", "least_change_taken_as_resolved": "0.8 eV"}}, "failed": {"a barrier's change between two metals on one substrate": "an error of 0.44 eV, against a bar of 0.40 and 0.38 for predicting no change", "work of separation": "an error in a change of 1.04 J/m², against a bar of 0.45 and 0.54 for predicting no change"}}, "known_limit": "Against measurements of liquid metals on crystals with a gap, this method's works of separation did worse than predicting no change. They are those of ideal, clean faces, and can be many times the measured ones, above all on diamond, SiC and nitrides. Our DFT code often warns that a k-mesh, which is shifted off Γ, lacks the crystal's symmetry. For 107 bulk crystals with that warning, the HSE06 gaps were within 0.1 eV of VASP's. Its effect on the slabs is untested.", "warnings": ["Nothing tests how far the two crystals would react in time, or whether this interface could be grown. Other faces, endings or oxygen contents can give very different values."], "caution": "Some of these results are doubtful; see the notes after them.", "substrate": {"formula": "Sr2ZnN2", "space_group": "I4/mmm", "lattice_lengths_A": [3.841, 3.841, 12.784], "face": "(001)", "cells_in_the_ending": 1, "outer_planes_before_relaxing": "SrN, Zn at 2.0 Å", "on_the_relaxed_bare_face": "each element's outermost atom lies at a depth of 0.0 Å for Sr, 0.2 Å for N and 2.1 Å for Zn", "hse06_gap_eV": 1.62, "r2scan_rvv10_gap_without_spin_orbit_coupling_eV": 1.08, "spin_orbit_coupling_included": true, "bare_ionisation_energy_eV": 2.22, "bare_electron_affinity_eV": 0.6}, "film": {"formula": "YAg", "space_group": "Pm-3m", "lattice_lengths_A": [3.61, 3.61, 3.61], "face": "(110)", "cells_in_the_ending": 1, "outer_planes_before_relaxing": "YAg, YAg at 2.6 Å", "on_the_relaxed_bare_face": "each element's outermost atom lies at a depth of 0.0 Å for Y and 0.2 Å for Ag", "note": "The lattice lengths are the unstrained crystal's, and the bare levels the strained film's.", "bare_work_function_eV": 3.49}, "fit": "5 cells of YAg(110) on 6 of Sr₂ZnN₂(001), with [1-1-2] along [2-10], in 88.5 Å² and 170 atoms; the film is strained by +0.9% and −4.8% in the plane and +2.2% along its normal", "values": {"electron_barrier_eV": 0.07, "hole_barrier_eV": 1.55, "work_of_separation_J_per_m2": 1.55, "shortest_distance_across_A": 2.19, "interface_dipole_eV": 2.82}, "standard_errors": {"electron_barrier_eV": 0.08, "hole_barrier_eV": 0.08, "interface_dipole_eV": 0.08}, "definitions": {"electron_barrier_eV": "The substrate's conduction edge less the Fermi level.", "hole_barrier_eV": "The Fermi level less the substrate's valence edge.", "work_of_separation_J_per_m2": "The energy to part the interface into two relaxed slabs, with the film still strained.", "shortest_distance_across_A": "The shortest distance between an atom of the substrate and one of the film.", "interface_dipole_eV": "How far joining raises the film's levels against the substrate's, from where a common vacuum level puts them.", "standard_errors": "Rough allowances for tied endings, a field in a slab, charge in r²SCAN's bands or a semimetal's gap on the k-mesh. They aren't statistical, and leave out the method's own error."}, "search": ["the learned potential PET-MAD, with D3's dispersion, relaxed 32 placings, and has a work of separation of 1.69 J/m² for this one", "Sr₂ZnN₂ ends, before relaxing and in one cell of its face, in SrN, Zn at 2.0 Å", "YAg ends, before relaxing and in one cell of its face, in YAg, YAg at 2.6 Å"], "other_endings": [], "bonding": "shortest distance across 2.19 Å (Y–N, the film's atom first); contacts within 1.17 times their covalent radii and 0.7 Å of both atoms' shortest: Y–N 5.6 per nm² at 2.19–2.26 Å, Ag–Sr 6.8 per nm² at 3.22–3.74 Å", "structure": {"cell_A": [[3.841, 7.682, 0.0], [-7.682, 7.682, 0.0], [0.0, 0.0, 50.4]], "symbols": "Sr N Zn N Sr Sr N Zn N Sr Sr N Zn N Sr Sr N Zn N Sr Sr N Zn N Sr Sr N Zn N Sr Sr N Zn N Sr Sr N Zn N Sr Sr N Zn N Sr Sr N Zn N Sr Sr N Zn N Sr Sr N Zn N Sr Sr N Zn N Sr Sr N Zn N Sr Sr N Zn N Sr Sr N Zn N Sr Sr N Zn N Sr Sr N Zn N Sr Sr N Zn N Sr Sr N Zn N Sr Sr N Zn N Sr Sr N Zn N Sr Sr N Zn N Sr Sr N Zn N Sr Y Ag Y Ag Y Ag Y Ag Y Ag Y Ag Y Ag Y Ag Y Ag Y Ag Y Ag Y Ag Y Ag Y Ag Y Ag Y Ag Y Ag Y Ag Y Ag Y Ag Y Ag Y Ag Y Ag Y Ag Y Ag", "substrate_atoms": 120, "positions_from_the_learned_potential_A": [[0.01, 7.68, 6.98], [-1.92, 5.76, 7.27], [-1.92, 5.76, 9.09], [-1.92, 5.76, 10.91], [-0.0, 7.68, 11.1], [-1.92, 5.76, 13.44], [-0.0, 7.68, 13.64], [-0.0, 7.68, 15.46], [-0.0, 7.68, 17.29], [-1.92, 5.76, 17.48], [-0.0, 7.68, 19.83], [-1.92, 5.76, 20.03], [-1.92, 5.76, 21.85], [-1.92, 5.76, 23.68], [-0.0, 7.68, 23.88], [-1.91, 5.77, 26.18], [-0.0, 7.68, 26.25], [-3.82, 3.89, 28.36], [-3.81, 3.9, 30.26], [-1.8, 5.86, 30.08], [-3.84, 3.84, 6.98], [-1.92, 9.6, 7.27], [-1.92, 9.6, 9.09], [-1.92, 9.6, 10.91], [-0.0, 11.52, 11.1], [-1.92, 9.6, 13.44], [-0.0, 11.52, 13.64], [-0.0, 11.52, 15.46], [-0.0, 11.52, 17.29], [-1.92, 9.6, 17.48], [-0.0, 11.52, 19.83], [-1.92, 9.6, 20.03], [-1.92, 9.6, 21.85], [-1.92, 9.6, 23.68], [-0.0, 11.52, 23.88], [-1.92, 9.61, 26.2], [-3.84, 3.85, 26.55], [-3.81, 7.69, 28.29], [-3.79, 7.71, 30.17], [-1.74, 9.53, 30.19], [-3.84, 7.68, 6.98], [-5.76, 5.76, 7.27], [-5.76, 5.76, 9.09], [-1.92, 13.44, 10.91], [-3.85, 7.68, 11.1], [-1.92, 13.44, 13.44], [-3.84, 7.68, 13.64], [-3.84, 7.68, 15.46], [-3.84, 7.68, 17.29], [-1.92, 13.44, 17.48], [-3.84, 7.68, 19.83], [-1.92, 13.44, 20.03], [-1.92, 13.44, 21.85], [-1.92, 13.44, 23.68], [-3.84, 7.68, 23.88], [-1.92, 13.44, 26.22], [-3.84, 7.68, 26.49], [-3.84, 11.51, 28.35], [-3.85, 11.51, 30.24], [-1.94, 13.45, 30.1], [-3.84, 11.53, 6.98], [-5.76, 9.6, 7.27], [-5.76, 9.6, 9.09], [-5.76, 9.6, 10.91], [-3.85, 11.52, 11.1], [-5.76, 9.6, 13.44], [-3.84, 11.52, 13.64], [-3.84, 11.52, 15.46], [-3.84, 11.52, 17.29], [-5.76, 9.6, 17.48], [-3.84, 11.52, 19.83], [-5.76, 9.6, 20.03], [-5.76, 9.6, 21.85], [-5.76, 9.6, 23.68], [-3.84, 11.52, 23.88], [-5.76, 9.6, 26.2], [-3.84, 11.52, 26.54], [3.81, 7.67, 28.33], [3.79, 7.7, 30.22], [-5.76, 9.59, 30.06], [-7.68, 7.68, 6.98], [1.92, 5.76, 7.27], [1.92, 5.76, 9.09], [1.92, 5.76, 10.91], [3.84, 7.68, 11.1], [1.92, 5.76, 13.44], [3.84, 7.68, 13.64], [3.84, 7.68, 15.46], [3.84, 7.68, 17.29], [1.92, 5.76, 17.48], [3.84, 7.68, 19.83], [1.92, 5.76, 20.03], [1.92, 5.76, 21.85], [1.92, 5.76, 23.68], [3.84, 7.68, 23.88], [1.92, 5.76, 26.19], [3.84, 7.68, 26.52], [-0.01, 3.81, 28.27], [-0.02, 3.79, 30.15], [1.79, 5.85, 30.15], [0.01, 3.84, 6.98], [-1.92, 1.92, 7.27], [-1.92, 1.92, 9.09], [1.92, 9.6, 10.91], [-0.0, 3.84, 11.1], [1.92, 9.6, 13.44], [-0.0, 3.84, 13.64], [-0.0, 3.84, 15.46], [-0.0, 3.84, 17.29], [1.92, 9.6, 17.48], [-0.0, 3.84, 19.83], [1.92, 9.6, 20.03], [1.92, 9.6, 21.85], [1.92, 9.6, 23.68], [-0.0, 3.84, 23.88], [1.92, 9.6, 26.18], [0.0, 3.84, 26.47], [0.01, 7.69, 28.03], [0.01, 7.71, 29.83], [1.81, 9.54, 30.04], [-0.36, 6.27, 43.42], [-3.05, 7.81, 43.22], [-1.51, 8.57, 40.78], [-1.89, 5.5, 40.88], [-0.36, 6.27, 38.2], [-3.05, 7.81, 38.2], [-1.49, 8.68, 35.29], [-1.95, 5.42, 35.75], [-0.12, 3.69, 32.32], [-1.28, 6.27, 33.26], [-2.66, 10.88, 43.42], [2.33, 4.73, 43.22], [-3.82, 13.18, 40.78], [-4.2, 10.11, 40.88], [-2.66, 10.88, 38.2], [2.33, 4.73, 38.2], [-3.86, 13.23, 35.65], [-4.1, 10.15, 35.68], [-3.87, 11.46, 32.45], [1.61, 5.84, 33.39], [2.71, 7.8, 43.42], [0.02, 9.34, 43.22], [-2.28, 2.43, 40.78], [1.18, 7.04, 40.88], [2.71, 7.81, 38.2], [0.02, 9.34, 38.2], [-2.21, 2.35, 35.37], [1.1, 7.12, 35.76], [3.67, 7.75, 32.44], [0.52, 8.52, 32.93], [-3.43, 4.73, 43.42], [-6.12, 6.27, 43.22], [-4.59, 7.04, 40.78], [-1.13, 11.65, 40.88], [-3.43, 4.73, 38.2], [-6.12, 6.27, 38.2], [-4.54, 7.09, 35.72], [-1.12, 11.71, 35.59], [-3.74, 3.96, 32.5], [-5.8, 5.84, 33.38], [-5.74, 9.34, 43.42], [-0.74, 3.2, 43.22], [0.79, 3.96, 40.78], [0.41, 0.89, 40.88], [-5.74, 9.34, 38.2], [-0.74, 3.2, 38.2], [0.81, 3.96, 35.68], [0.38, 0.88, 35.7], [-3.75, 7.73, 32.34], [-5.8, 9.49, 33.54]], "relaxed_positions_A": [[0.01, 7.68, 6.98], [-1.92, 5.76, 7.27], [-1.92, 5.76, 9.09], [-1.92, 5.76, 10.91], [-0.0, 7.68, 11.1], [-1.92, 5.76, 13.44], [0.0, 7.68, 13.64], [0.0, 7.68, 15.46], [0.0, 7.68, 17.29], [-1.92, 5.76, 17.48], [0.0, 7.68, 19.83], [-1.92, 5.76, 20.03], [-1.92, 5.76, 21.85], [-1.92, 5.76, 23.68], [0.0, 7.68, 23.88], [-1.92, 5.76, 26.19], [0.0, 7.69, 26.22], [-3.82, 3.88, 28.35], [-3.8, 3.87, 30.25], [-1.8, 5.85, 30.1], [-3.84, 3.84, 6.98], [-1.92, 9.6, 7.27], [-1.92, 9.6, 9.09], [-1.92, 9.6, 10.91], [-0.0, 11.52, 11.1], [-1.92, 9.6, 13.44], [0.0, 11.52, 13.64], [0.0, 11.52, 15.46], [0.0, 11.52, 17.29], [-1.92, 9.6, 17.48], [0.0, 11.52, 19.83], [-1.92, 9.6, 20.03], [-1.92, 9.6, 21.85], [-1.92, 9.6, 23.68], [0.0, 11.52, 23.88], [-1.92, 9.62, 26.22], [-3.84, 3.84, 26.53], [-3.8, 7.7, 28.29], [-3.79, 7.69, 30.16], [-1.75, 9.53, 30.23], [-3.84, 7.68, 6.98], [-5.76, 5.76, 7.27], [-5.76, 5.76, 9.09], [-1.92, 13.44, 10.91], [-3.85, 7.68, 11.1], [-1.92, 13.44, 13.44], [-3.84, 7.68, 13.64], [-3.84, 7.68, 15.46], [-3.84, 7.68, 17.29], [-1.92, 13.44, 17.48], [-3.84, 7.68, 19.83], [-1.92, 13.44, 20.03], [-1.92, 13.44, 21.85], [-1.92, 13.44, 23.68], [-3.84, 7.68, 23.88], [-1.92, 13.44, 26.24], [-3.84, 7.68, 26.48], [-3.83, 11.51, 28.32], [-3.85, 11.5, 30.21], [-1.94, 13.42, 30.13], [-3.84, 11.53, 6.98], [-5.76, 9.6, 7.27], [-5.76, 9.6, 9.09], [-5.76, 9.6, 10.91], [-3.85, 11.52, 11.1], [-5.76, 9.6, 13.44], [-3.84, 11.52, 13.64], [-3.84, 11.52, 15.46], [-3.84, 11.52, 17.29], [-5.76, 9.6, 17.48], [-3.84, 11.52, 19.83], [-5.76, 9.6, 20.03], [-5.76, 9.6, 21.85], [-5.76, 9.6, 23.68], [-3.84, 11.52, 23.88], [-5.76, 9.61, 26.22], [-3.84, 11.52, 26.49], [3.82, 7.67, 28.33], [3.79, 7.69, 30.22], [-5.75, 9.59, 30.05], [-7.68, 7.68, 6.98], [1.92, 5.76, 7.27], [1.92, 5.76, 9.09], [1.92, 5.76, 10.91], [3.84, 7.68, 11.1], [1.92, 5.76, 13.44], [3.84, 7.68, 13.64], [3.84, 7.68, 15.46], [3.84, 7.68, 17.29], [1.92, 5.76, 17.48], [3.84, 7.68, 19.83], [1.92, 5.76, 20.03], [1.92, 5.76, 21.85], [1.92, 5.76, 23.68], [3.84, 7.68, 23.88], [1.92, 5.75, 26.21], [3.84, 7.69, 26.52], [-0.02, 3.8, 28.26], [-0.01, 3.79, 30.13], [1.79, 5.85, 30.16], [0.01, 3.84, 6.98], [-1.92, 1.92, 7.27], [-1.92, 1.92, 9.09], [1.92, 9.6, 10.91], [-0.0, 3.84, 11.1], [1.92, 9.6, 13.44], [0.0, 3.84, 13.64], [0.0, 3.84, 15.46], [0.0, 3.84, 17.29], [1.92, 9.6, 17.48], [0.0, 3.84, 19.83], [1.92, 9.6, 20.03], [1.92, 9.6, 21.85], [1.92, 9.6, 23.68], [0.0, 3.84, 23.88], [1.92, 9.61, 26.2], [0.0, 3.85, 26.45], [-0.01, 7.69, 28.0], [0.0, 7.69, 29.78], [1.81, 9.53, 30.08], [-0.38, 6.28, 43.43], [-3.07, 7.82, 43.23], [-1.54, 8.58, 40.79], [-1.92, 5.51, 40.89], [-0.39, 6.28, 38.21], [-3.07, 7.82, 38.21], [-1.52, 8.71, 35.33], [-1.97, 5.43, 35.74], [-0.11, 3.68, 32.31], [-1.25, 6.27, 33.27], [-2.69, 10.89, 43.43], [2.3, 4.74, 43.23], [-3.84, 13.19, 40.79], [-4.22, 10.12, 40.89], [-2.69, 10.89, 38.21], [2.3, 4.74, 38.21], [-3.87, 13.22, 35.64], [-4.12, 10.14, 35.68], [-3.9, 11.46, 32.43], [1.61, 5.82, 33.37], [2.69, 7.81, 43.43], [-0.0, 9.35, 43.23], [-2.31, 2.44, 40.79], [1.15, 7.05, 40.89], [2.69, 7.82, 38.21], [-0.0, 9.35, 38.21], [-2.24, 2.39, 35.44], [1.08, 7.11, 35.74], [3.68, 7.75, 32.47], [0.54, 8.52, 33.02], [-3.46, 4.74, 43.43], [-6.15, 6.28, 43.23], [-4.61, 7.05, 40.79], [-1.15, 11.66, 40.89], [-3.46, 4.74, 38.21], [-6.15, 6.28, 38.21], [-4.56, 7.08, 35.72], [-1.11, 11.73, 35.59], [-3.72, 3.95, 32.5], [-5.78, 5.81, 33.36], [-5.76, 9.35, 43.43], [-0.77, 3.21, 43.23], [0.77, 3.97, 40.79], [0.38, 0.9, 40.89], [-5.76, 9.35, 38.21], [-0.77, 3.21, 38.21], [0.79, 3.95, 35.71], [0.35, 0.87, 35.69], [-3.73, 7.73, 32.35], [-5.79, 9.49, 33.57]], "largest_force_eV_per_A": 0.024}, "notes_on_the_results": {"warnings": ["The slab of Sr₂ZnN₂ carries a field, by which its levels are put 0.54 eV lower at the interface than in its middle. The values are less sure for that.", "Alone, the slab of Sr₂ZnN₂ has states deep in its gap, as a face that isn't fully reconstructed does. Its bare levels, the dipole and the work may therefore be far from a real surface's, and so may the line-up where the crystals hardly bond.", "The joined cell has rearranged, moving an atom of Ag in YAg by 3.1 Å, and another search could end elsewhere."]}, "run_times": ["structure search with the learned potential PET-MAD and D3 (170 atoms): 782 s on 16 vCPUs (AMD EPYC).", "r²SCAN+rVV10 potentials and edges of a bulk crystal in our DFT code (5 atoms): 4 s on 16 vCPUs (AMD EPYC).", "HSE06 band edges of a bulk crystal in our DFT code (5 atoms): 6 s on 16 vCPUs (AMD EPYC).", "r²SCAN+rVV10 relaxation of a slab in our DFT code (170 atoms): 2,849 s on 16 vCPUs (AMD EPYC).", "r²SCAN+rVV10 single point of a slab in our DFT code (170 atoms): 1,654 s on 60 vCPUs (AMD EPYC).", "r²SCAN+rVV10 relaxation of a slab in our DFT code, 2 runs (50 to 120 atoms): 37 to 212 s each on 16 vCPUs (AMD EPYC, Intel Xeon).", "r²SCAN+rVV10 single point of a slab in our DFT code, 2 runs (50 to 120 atoms): 33 to 166 s each on 16 vCPUs (AMD EPYC)."]}